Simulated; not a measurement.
{"material": "P4/mmm TiAl(001) on I-42m Cu₂ZnSiTe₄(001)", "family": "metals on semiconductors and insulators", "design": {"substrate": "Cu2ZnSiTe4", "film": "TiAl", "fit": 1}, "method": "One abrupt interface between two stoichiometric slabs in vacuum, at 0 K, with the film strained to the substrate. Indices are on the axes of each space group's standard setting. Each crystal was relaxed beforehand in r²SCAN+rVV10 in VASP. The learned potential PET-MAD ranked its faces and endings, and with D3 chose the arrangement, and but for magnetic metals and some other magnets set the film's thinning and inner displacements and each slab's far face, which DFT holds as they are. r²SCAN+rVV10 in our DFT code (PAW, 480 eV, dipole correction) relaxed up to 6 Å on each side of the interface, and the same atoms of each slab alone, for up to three pairs of endings. The values are those of the pair with the highest work of separation less the cost of its two cuts, which is the potential's less what the bare slabs gain in DFT. Band edges are those of the unstrained bulk crystals in HSE06, plus any spin–orbit shift from r²SCAN in VASP, lined up by the atoms' potentials in each slab's middle, and followed to the interface along any field there.", "check_against_measurements": {"summary": "The barriers were compared with published measurements on 249 pairs, whatever face was measured and with a pair's two barriers related by its measured gap, and were 0.45 eV off for electrons and 0.53 for holes (root mean square), with the largest misses on wide gaps. Their differences between two substrates under one metal beat predicting none, though for electrons only narrowly without the gaps of over 5 eV, but those between two metals on one substrate didn't: they were 0.44 eV off against 0.38, though 70% of those measured at 0.2 eV or more had the right sign. The works were compared with those of 62 pairs, mostly from liquid drops on ceramics or glass and then raised by 28% (the median by which the solid metals' calculated surface energies exceed their liquids' measured surface tensions), and were 0.76 J/m² too high on average, most of all on nitrides, SiC and diamond, and their differences were worse than predicting none (1.04 against 0.54 J/m²). The dipole is unchecked. Where two metals' barriers were calculated to differ by 0.65 eV or more, the measured difference was typically a third of that, so a ranking of metals is the calculation's, and may not hold in real contacts. The 25 electron barriers that were calculated at 0.6 eV or less, with 1.5 eV or more for holes, were 0.5 eV too low on average. About a fifth of the library was added after this comparison: most of its magnets, ordered alloys and semimetals, every crystal of over 24 atoms, and those with Pr, Nd or a noble gas. Eleven electron barriers with those metals, seven of them Cr's, were then 0.77 eV off, or 0.43 without Cr on BN, which was 2.2 eV too low. Three more were stopped unfinished.", "properties": {"electron barrier": {"bar": "missed, with an error in a change of substrate of 0.63 eV, against a bar of 0.40 and 1.31 for predicting no change", "least_change_taken_as_resolved": "0.65 eV"}, "hole barrier": {"bar": "missed, with an error in a change of substrate of 0.80 eV, against a bar of 0.40 and 1.71 for predicting no change", "least_change_taken_as_resolved": "0.8 eV"}}, "failed": {"a barrier's change between two metals on one substrate": "an error of 0.44 eV, against a bar of 0.40 and 0.38 for predicting no change", "work of separation": "an error in a change of 1.04 J/m², against a bar of 0.45 and 0.54 for predicting no change"}}, "warnings": ["Nothing tests how far the two crystals would react in time, or whether this interface could be grown. Other faces, endings or oxygen contents can give very different values."], "caution": "Some of these results are doubtful; see the notes after them.", "substrate": {"formula": "Cu2ZnSiTe4", "space_group": "I-42m", "lattice_lengths_A": [5.952, 5.952, 11.845], "face": "(001)", "cells_in_the_ending": 1, "outer_planes_before_relaxing": "Cu, Te₂ at 1.4 Å, ZnSi at 3.0 Å (the cut goes through a plane of Cu₂, and leaves it partly filled, with Cu)", "on_the_relaxed_bare_face": "each element's outermost atom lies at a depth of 0.0 Å for Te, 0.9 Å for Cu, 1.5 Å for Si and 1.5 Å for Zn", "hse06_gap_eV": 0.88, "r2scan_rvv10_gap_without_spin_orbit_coupling_eV": 0.5, "spin_orbit_coupling_included": true, "bare_ionisation_energy_eV": 5.04, "bare_electron_affinity_eV": 4.17}, "film": {"formula": "TiAl", "space_group": "P4/mmm", "lattice_lengths_A": [2.806, 2.806, 4.061], "face": "(001)", "cells_in_the_ending": 1, "outer_planes_before_relaxing": "Ti, Al at 2.0 Å", "on_the_relaxed_bare_face": "each element's outermost atom lies at a depth of 0.0 Å for Ti and 1.9 Å for Al", "note": "The lattice lengths are the unstrained crystal's, and the bare levels the strained film's.", "bare_work_function_eV": 4.7}, "fit": "9 cells of TiAl(001) on 2 of Cu₂ZnSiTe₄(001), with [010] along [110], in 70.9 Å² and 118 atoms; the film is strained by +0.0% and +0.0% in the plane and +0.1% along its normal", "values": {"electron_barrier_eV": 0.59, "hole_barrier_eV": 0.28, "work_of_separation_J_per_m2": 3.19, "shortest_distance_across_A": 2.52, "interface_dipole_eV": -0.06}, "standard_errors": {"electron_barrier_eV": 0.2, "hole_barrier_eV": 0.2, "interface_dipole_eV": 0.2}, "definitions": {"electron_barrier_eV": "The substrate's conduction edge less the Fermi level.", "hole_barrier_eV": "The Fermi level less the substrate's valence edge.", "work_of_separation_J_per_m2": "The energy to part the interface into two relaxed slabs, with the film still strained.", "shortest_distance_across_A": "The shortest distance between an atom of the substrate and one of the film.", "interface_dipole_eV": "How far joining raises the film's levels against the substrate's, from where a common vacuum level puts them.", "standard_errors": "Rough allowances for tied endings, a field in a slab, charge in r²SCAN's bands or a semimetal's gap on the k-mesh. They aren't statistical, and leave out the method's own error."}, "search": ["the learned potential PET-MAD, with D3's dispersion, relaxed 32 placings of 2 pairs of endings, and has a work of separation of 3.29 J/m² for this one", "Cu₂ZnSiTe₄ ends, before relaxing and in one cell of its face, in Cu, Te₂ at 1.4 Å, ZnSi at 3.0 Å (the cut goes through a plane of Cu₂, and leaves it partly filled, with Cu)", "TiAl ends, before relaxing and in one cell of its face, in Ti, Al at 2.0 Å"], "other_endings": [], "bonding": "shortest distance across 2.52 Å (Ti–Si, the film's atom first); contacts within 1.17 times their covalent radii and 0.7 Å of both atoms' shortest: Ti–Si 11.3 per nm² at 2.52–2.88 Å, Ti–Cu 11.3 per nm² at 2.62–2.98 Å, Ti–Te 22.6 per nm² at 2.64–3.08 Å", "structure": {"cell_A": [[5.952, 5.952, 0.0], [-5.952, 5.952, 0.0], [0.0, 0.0, 46.08]], "symbols": "Cu Te Te Zn Si Te Te Cu Cu Te Te Zn Si Te Te Cu Cu Te Te Zn Si Te Te Cu Cu Te Te Zn Si Te Te Cu Cu Te Te Zn Si Te Te Cu Cu Te Te Zn Si Te Te Cu Cu Te Te Zn Si Te Te Cu Cu Te Te Zn Si Te Te Cu Al Ti Al Ti Al Ti Al Ti Al Ti Al Ti Al Ti Al Ti Al Ti Al Ti Al Ti Al Ti Al Ti Al Ti Al Ti Al Ti Al Ti Al Ti Al Ti Al Ti Al Ti Al Ti Al Ti Al Ti Al Ti Al Ti Al Ti", "substrate_atoms": 64, "positions_from_the_learned_potential_A": [[2.96, 5.99, 6.75], [1.22, 4.36, 6.88], [-1.2, 7.56, 6.88], [-2.98, 8.92, 8.39], [5.95, 5.95, 8.46], [4.49, 4.51, 9.98], [-4.49, 7.39, 9.99], [-0.0, 8.93, 11.41], [2.98, 5.95, 11.41], [-1.54, 7.49, 12.84], [1.54, 4.42, 12.84], [5.95, 5.95, 14.37], [2.98, 2.98, 14.37], [1.54, 1.54, 15.91], [4.42, 4.42, 15.91], [2.98, 5.95, 17.34], [-0.0, 8.93, 17.34], [1.44, 4.51, 18.76], [-1.44, 7.39, 18.76], [2.98, 2.98, 20.3], [5.95, 5.95, 20.3], [4.51, 4.51, 21.83], [1.44, 1.44, 21.83], [-0.0, 8.93, 23.26], [2.98, 5.95, 23.26], [-2.22, 8.16, 24.39], [1.21, 4.57, 24.84], [-0.17, 11.45, 25.02], [0.71, 4.12, 27.5], [-5.05, 6.73, 27.35], [-1.31, 10.03, 27.28], [-1.32, 2.6, 27.3], [-2.99, 5.99, 6.75], [1.22, 10.31, 6.88], [-1.2, 1.61, 6.88], [2.97, 8.92, 8.39], [-0.0, 5.95, 8.46], [-1.46, 4.51, 9.98], [1.46, 7.39, 9.99], [-0.0, 2.98, 11.41], [-2.98, 5.95, 11.41], [4.42, 7.49, 12.84], [1.54, 10.37, 12.84], [-0.0, 5.95, 14.37], [2.98, 8.93, 14.37], [1.54, 7.49, 15.91], [-1.54, 4.42, 15.91], [-2.98, 5.95, 17.34], [-0.0, 2.98, 17.34], [1.44, 10.46, 18.76], [4.51, 7.39, 18.76], [2.98, 8.93, 20.3], [-0.0, 5.95, 20.3], [-1.44, 4.51, 21.83], [1.44, 7.39, 21.83], [-0.0, 2.98, 23.26], [-2.98, 5.95, 23.26], [-1.55, 1.64, 24.69], [-4.03, 4.08, 24.8], [-0.62, 6.28, 24.58], [-3.31, 4.12, 27.52], [2.57, 6.6, 27.35], [-1.28, 6.48, 27.37], [0.79, 8.46, 27.6], [-3.26, 8.35, 39.33], [0.71, 2.4, 37.42], [-3.26, 8.35, 35.38], [0.71, 2.4, 33.36], [-3.25, 8.36, 31.34], [0.7, 2.45, 29.38], [-1.27, 10.34, 39.33], [2.7, 4.38, 37.42], [-1.27, 10.34, 35.38], [2.7, 4.38, 33.38], [-1.28, 10.36, 31.33], [2.66, 4.38, 29.26], [-5.24, 6.37, 39.33], [4.68, 6.37, 37.42], [-5.24, 6.37, 35.38], [4.68, 6.36, 33.37], [-5.24, 6.38, 31.35], [4.69, 6.36, 29.27], [-1.27, 6.37, 39.33], [-3.26, 6.37, 37.42], [-1.27, 6.37, 35.38], [-3.26, 6.37, 33.37], [-1.28, 6.35, 31.37], [-3.22, 6.34, 29.34], [0.71, 8.35, 39.33], [-1.27, 8.35, 37.42], [0.71, 8.35, 35.38], [-1.27, 8.36, 33.35], [0.71, 8.36, 31.35], [-1.26, 8.33, 29.41], [-3.26, 4.38, 39.33], [0.71, 10.33, 37.42], [-3.26, 4.38, 35.38], [0.71, 10.34, 33.38], [-3.26, 4.39, 31.37], [0.74, 10.39, 29.32], [0.71, 4.38, 39.33], [-1.27, 4.38, 37.42], [0.71, 4.38, 35.38], [-1.28, 4.38, 33.39], [0.71, 4.38, 31.37], [-1.3, 4.34, 29.28], [2.7, 6.37, 39.33], [0.71, 6.37, 37.42], [2.7, 6.37, 35.38], [0.71, 6.36, 33.36], [2.71, 6.35, 31.35], [0.68, 6.31, 29.39], [-1.27, 2.4, 39.33], [2.7, 8.35, 37.42], [-1.27, 2.4, 35.38], [2.69, 8.35, 33.35], [-1.27, 2.39, 31.35], [2.7, 8.36, 29.42]], "relaxed_positions_A": [[2.96, 5.99, 6.75], [1.22, 4.36, 6.88], [-1.2, 7.56, 6.88], [-2.98, 8.92, 8.39], [5.95, 5.95, 8.46], [4.49, 4.51, 9.98], [-4.49, 7.39, 9.99], [0.0, 8.93, 11.41], [2.98, 5.95, 11.41], [-1.54, 7.49, 12.84], [1.54, 4.42, 12.84], [5.95, 5.95, 14.37], [2.98, 2.98, 14.37], [1.54, 1.54, 15.91], [4.42, 4.42, 15.91], [2.98, 5.95, 17.34], [0.0, 8.93, 17.34], [1.44, 4.51, 18.76], [-1.44, 7.39, 18.76], [2.98, 2.98, 20.3], [5.95, 5.95, 20.3], [4.51, 4.51, 21.83], [1.44, 1.44, 21.83], [0.0, 8.93, 23.26], [2.98, 5.95, 23.26], [-2.19, 8.14, 24.43], [1.23, 4.54, 24.85], [-0.13, 11.47, 24.99], [0.68, 4.14, 27.53], [-5.05, 6.78, 27.37], [-1.32, 10.04, 27.31], [-1.3, 2.64, 27.32], [-2.99, 5.99, 6.75], [1.22, 10.31, 6.88], [-1.2, 1.61, 6.88], [2.97, 8.92, 8.39], [-0.0, 5.95, 8.46], [-1.46, 4.51, 9.98], [1.46, 7.39, 9.99], [0.0, 2.98, 11.41], [-2.98, 5.95, 11.41], [4.42, 7.49, 12.84], [1.54, 10.37, 12.84], [0.0, 5.95, 14.37], [2.98, 8.93, 14.37], [1.54, 7.49, 15.91], [-1.54, 4.42, 15.91], [-2.98, 5.95, 17.34], [0.0, 2.98, 17.34], [1.44, 10.46, 18.76], [4.51, 7.39, 18.76], [2.98, 8.93, 20.3], [0.0, 5.95, 20.3], [-1.44, 4.51, 21.83], [1.44, 7.39, 21.83], [0.0, 2.98, 23.26], [-2.98, 5.95, 23.26], [-1.56, 1.62, 24.67], [-4.0, 4.08, 24.82], [-0.58, 6.25, 24.44], [-3.3, 4.12, 27.55], [2.6, 6.64, 27.36], [-1.26, 6.5, 27.39], [0.79, 8.49, 27.58], [-3.26, 8.36, 39.33], [0.71, 2.41, 37.42], [-3.26, 8.36, 35.38], [0.72, 2.4, 33.36], [-3.24, 8.36, 31.34], [0.72, 2.47, 29.43], [-1.27, 10.34, 39.33], [2.7, 4.39, 37.42], [-1.27, 10.34, 35.38], [2.7, 4.39, 33.38], [-1.27, 10.36, 31.36], [2.67, 4.41, 29.32], [-5.24, 6.37, 39.33], [4.68, 6.37, 37.42], [-5.24, 6.37, 35.38], [4.68, 6.38, 33.37], [-5.24, 6.38, 31.37], [4.68, 6.38, 29.32], [-1.27, 6.37, 39.33], [-3.26, 6.37, 37.42], [-1.27, 6.37, 35.38], [-3.25, 6.38, 33.37], [-1.27, 6.35, 31.39], [-3.22, 6.32, 29.37], [0.71, 8.36, 39.33], [-1.27, 8.36, 37.42], [0.71, 8.36, 35.38], [-1.28, 8.36, 33.36], [0.7, 8.36, 31.37], [-1.25, 8.34, 29.43], [-3.26, 4.39, 39.33], [0.71, 10.34, 37.42], [-3.26, 4.39, 35.38], [0.71, 10.35, 33.37], [-3.26, 4.4, 31.39], [0.72, 10.4, 29.37], [0.71, 4.39, 39.33], [-1.27, 4.39, 37.42], [0.71, 4.39, 35.38], [-1.27, 4.38, 33.38], [0.71, 4.39, 31.39], [-1.3, 4.35, 29.34], [2.7, 6.37, 39.33], [0.71, 6.37, 37.42], [2.7, 6.37, 35.38], [0.71, 6.37, 33.36], [2.7, 6.36, 31.37], [0.69, 6.32, 29.41], [-1.27, 2.41, 39.33], [2.7, 8.36, 37.42], [-1.27, 2.41, 35.38], [2.69, 8.36, 33.36], [-1.27, 2.39, 31.37], [2.68, 8.38, 29.45]], "largest_force_eV_per_A": 0.025}, "notes_on_the_results": {"known_limit": "Against measurements of liquid metals on crystals with a gap, this method's works of separation did worse than predicting no change. They are those of ideal, clean faces, and can be many times the measured ones, above all on diamond, SiC and nitrides. Our DFT code often warns that a k-mesh, which is shifted off Γ, lacks the crystal's symmetry. For 107 bulk crystals with that warning, the HSE06 gaps were within 0.1 eV of VASP's. Its effect on the slabs is untested. ", "warnings": ["Cu₂ZnSiTe₄'s bare levels, and so the dipole, are those of its partly filled plane, and may be far from a real surface's. So may the line-up, where the crystals hardly bond.", "The Fermi level has reached r²SCAN's own valence band, whose carriers hold it back, so the barriers are less sure. The edges are read just behind the relaxed atoms.", "The joined cell has rearranged, moving an atom of Si in Cu₂ZnSiTe₄ by 2.9 Å, and another search could end elsewhere.", "Alone, the slab of Cu₂ZnSiTe₄ has rearranged, moving an atom of Cu by 2.4 Å. Its bare levels are that slab's, and the work is measured against it."]}, "run_times": ["structure search with the learned potential PET-MAD and D3 (118 atoms): 226 s on 16 vCPUs (AMD EPYC).", "r²SCAN+rVV10 potentials and edges of a bulk crystal in our DFT code (8 atoms): 8 s on 16 vCPUs (AMD EPYC).", "HSE06 band edges of a bulk crystal in our DFT code (8 atoms): 17 s on 16 vCPUs (AMD EPYC).", "r²SCAN+rVV10 relaxation of a slab in our DFT code, 3 runs (54 to 118 atoms): 35 to 227 s each on 16 vCPUs (AMD EPYC).", "r²SCAN+rVV10 single point of a slab in our DFT code, 3 runs (54 to 118 atoms): 30 to 296 s each on 16 vCPUs (AMD EPYC, Intel Xeon)."]}